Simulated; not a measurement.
{"title": "Diffusion of Ir through MoSi₂, as an interstitial", "series": ["Guests in MoSi₂, between the sites", "Ir in silicides, between the sites"], "method": "Plane-wave PAW DFT in our DFT code, in a neutral periodic cell of the ideal crystal, of fixed size, at 0 K, with no zero-point energy or spin–orbit coupling. The learned potential PET-OMat-S 1.0 proposed starting structures, and gives none of the values. r²SCAN relaxed them with quicker settings: a 2×2×2 k-mesh, a smearing of 0.2 eV, coarser grids, larger cores for a host's late metals, and plane waves that fade out around 390 eV. r²SCAN's energies are single points at those structures, on a 5×5×5 mesh (interpolated from a coarser one) with that cutoff at 570 eV and a search for lower electronic and magnetic states, and are extrapolated from a smearing of 0.1 eV to none. PBEsol, RPBE and optB86b-vdW gave single points on the coarse mesh, with spin only where r²SCAN has moments and with those structures stretched to each one's own lattice, and take r²SCAN's correction for the mesh.", "search": "The potential found 10 forms and tried 69 paths between them. r²SCAN then made 15 relaxations, screened the saddles that could matter by single points, and made 15 climbing-image elastic bands, from bent starts. No saddle's vibrations were calculated. The search lets the guest push out a host atom that stays near, but adds no other defect to the ideal crystal. This is diffusion through the perfect lattice, while in a real film grain boundaries are often much faster.", "definitions": "The migration barrier is the highest saddle of the lowest path found on which the guest can travel without end, over the defect's lowest form. The highest saddle over the guest's own element is the solution energy plus the barrier. The guest comes from face-centred cubic Ir. A relaxation volume is by how much the defect would swell the crystal at a fixed shape (which the bulk modulus also assumes), and directions are on the conventional cell's three axes.", "known_errors": "Interstitials' barriers in compounds haven't been checked against measurements. In tests, a final mesh 1.6 times as dense moved 9 barriers by 0.01 eV on average (0.4% of their size, and 0.03 eV at most), and 21 vacancies' formation energies by 0.03 eV on average (1.4% of their size, and 0.13 eV at most). Cells of twice the size moved 14 barriers by 0.09 eV on average (3.0% of their size, and 0.39 eV at most), and 12 vacancies' formation energies by 0.07 eV on average (2.3% of their size, and 0.29 eV at most). VASP in our DFT code's place moved 7 barriers by 0.01 eV on average (0.3% of their size, and 0.02 eV at most), and 4 vacancies' formation energies by 0.01 eV on average (0.3% of their size, and 0.02 eV at most). The search can miss a lower path or form. Of 53 routes that a test searched again, twice as hard and with other potentials, 4 ended with a saddle or a resting form over 0.1 eV lower, and 2 with one that much higher, by up to 23% of the barrier. ", "host": {"name": "MoSi₂", "structure": "tetragonal MoSi₂ type", "space_group": "I4/mmm (139)", "r²SCAN lattice constants, Å": [3.202, 3.202, 7.819], "r²SCAN bulk modulus, GPa": 219, "supercell": "192 sites, at least 15.01 Å from their images", "formation energy, eV per atom": {"r²SCAN": -0.47, "PBEsol": -0.6, "RPBE": -0.46, "optB86b-vdW": -0.46}, "r²SCAN mean Bader charges, e": {"Mo": 0.15, "Si": -0.08}, "r²SCAN chemical potentials, in eV from the pure elements'": {"Mo-rich": {"Mo": 0.0, "Si": -0.71}, "Si-rich": {"Mo": -1.41, "Si": 0.0}}}, "values": {"migration barrier, eV": {"r²SCAN": 3.32, "PBEsol": 3.21, "RPBE": 3.12, "optB86b-vdW": 3.13}, "solution energy, eV": {"r²SCAN": 4.37, "PBEsol": 4.49, "RPBE": 4.04, "optB86b-vdW": 4.09}, "highest saddle over the guest's own element, eV": {"r²SCAN": 7.69, "PBEsol": 7.7, "RPBE": 7.16, "optB86b-vdW": 7.22}, "directions": "That barrier is for travel within the (0 0 1) plane or any equivalent.", "migration barrier in all three dimensions (an upper bound), eV": {"r²SCAN": 3.9, "PBEsol": 3.67, "RPBE": 3.54, "optB86b-vdW": 3.59}, "agreement": "r²SCAN, PBEsol, RPBE and optB86b-vdW put the migration barrier from 3.12 to 3.32 eV, a spread of 6% of r²SCAN's value."}, "rates": {"about": "Each is log₁₀ of a rate in s⁻¹, as ν exp(−E/kT) with that functional's energy. ν is 4.6 THz, the frequency in a sine-shaped well of the limiting hop's r²SCAN height, length and mass. That leaves out the entropy and the number of equivalent hops, which can add two or more decades, and an error of 0.1 eV is 0.75 decades at 400 °C.", "one interstitial's passages over the highest saddle": {"100 °C": {"r²SCAN": -32.2, "PBEsol": -30.7, "RPBE": -29.5, "optB86b-vdW": -29.6}, "400 °C": {"r²SCAN": -12.2, "PBEsol": -11.4, "RPBE": -10.7, "optB86b-vdW": -10.8}, "800 °C": {"r²SCAN": -2.9, "PBEsol": -2.4, "RPBE": -2.0, "optB86b-vdW": -2.0}}}, "the lowest form, in r²SCAN": {"form": "The guest lies off the sites, 1.73 Å from the nearest.", "guest's nearest atoms' distances, Å": {"Si": [2.17, 2.17, 2.17, 2.17], "Mo": [2.68, 2.68, 2.68, 2.68]}, "guest's Bader charge, e": -3.18, "guest's Bader volume, Å³": 21.5, "guest's moment, μB": 0.0, "relaxation volume, Å³": 28.4, "atoms around the guest (x y z from it, Å)": "Si 0.00 -2.06 0.70; Si 0.00 2.06 0.70; Si -2.06 0.00 -0.70; Si 2.06 0.00 -0.70; Mo -1.71 0.00 2.06; Mo 0.00 -1.71 -2.06; Mo 0.00 1.71 -2.06; Mo 1.71 0.00 2.06"}, "the highest saddle, in r²SCAN": {"on a hop in which": "the guest moves 1.86 Å and an atom of Si moves 1.65 Å", "guest's nearest atoms' distances, Å": {"Si": [2.16, 2.2, 2.5, 2.56, 2.8], "Mo": [2.46, 2.71, 2.77]}, "guest's moment, μB": 0.0, "relaxation volume, Å³": 28.0, "atoms around the guest (x y z from it, Å)": "Si -0.93 1.91 -0.38; Si 0.91 -1.53 -1.30; Mo 0.93 -1.46 1.75; Si 2.46 0.29 0.31; Si 1.16 1.98 -1.15; Mo -0.85 0.36 -2.55; Mo 0.85 2.10 1.60; Si -2.27 -1.20 -1.10; Si -0.72 0.34 2.73; Si -0.75 -2.84 0.25; Mo -2.33 -1.24 1.52; Mo 2.46 0.34 -2.42"}, "path": {"about": "Energies here are r²SCAN's with the quicker settings, over form A, which is the lowest with the final ones. These hops can be repeated without end, and each round advances the guest by 3.2 Å along [0 1 0] on average.", "forms": {"A": {"energy, eV": 0.0, "form": "The guest lies off the sites, 1.73 Å from the nearest."}, "B": {"energy, eV": 2.06, "form": "The guest is on a site of Si, 0.68 Å from its centre. An atom of Si (2.2 Å from the guest) lies off the sites, 2.19 Å from an atom of Si."}}, "hops": [{"from": "A", "to": "B", "in which": "the guest moves 1.86 Å and an atom of Si moves 1.65 Å", "top, eV": 3.25}, {"from": "B", "to": "A", "in which": "the guest moves 1.86 Å and an atom of Si moves 1.65 Å", "top, eV": 3.25}]}, "run_times": ["r²SCAN relaxation of the perfect supercell, in our DFT code (192 atoms): 129 s on 16 vCPUs (AMD EPYC).", "r²SCAN single points at the full cutoff, on the fine mesh with a search for lower electronic states, and on the coarse mesh, in our DFT code (192 atoms): 1,299 s on 32 vCPUs (AMD EPYC).", "single points in PBEsol, RPBE, optB86b-vdW, in our DFT code (192 atoms): 462 s on 8 vCPUs (AMD EPYC).", "relaxations of a reference crystal or molecule in each functional, in our DFT code, 8 runs (1 to 8 atoms): 8 to 148 s each on 8 vCPUs (AMD EPYC, Intel Xeon).", "a search for forms and paths with the learned potential PET-OMat-S 1.0, which only proposes structures (193 atoms): 1,279 s on 8 vCPUs (AMD EPYC).", "a stretch of the search for the lowest path, which is many r²SCAN relaxations and elastic bands, in our DFT code, 8 runs (193 atoms): 2,959 to 6,301 s each on 16 vCPUs (AMD EPYC, Intel Xeon).", "a stretch of the search for the lowest path, which is many r²SCAN relaxations and elastic bands, in our DFT code (193 atoms): 47 s on one H100.", "r²SCAN single points at the full cutoff, on the fine mesh with a search for lower electronic states, and on the coarse mesh, in our DFT code, 4 runs (193 atoms): 61 to 79 s each on one H100.", "single points in PBEsol, RPBE, optB86b-vdW, in our DFT code (193 atoms): 49 s on one H100."]}